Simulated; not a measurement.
{"formula": "La3AcZr4O14", "space_group": "R-3m", "property": "orbital make-up of the electronic states", "method": {"name": "r²SCAN, with Löwdin's projections of the states", "program": "our DFT code", "known_error": "In our tests on 61 crystals, our DFT code and VASP agreed within 0.05 eV on a centre and 1 point on a share nine times in ten, but another choice of orbitals often changes a share by 10 to 60% of itself, and typically moves a centre by 0.1 eV, or by 0.3 for an early metal's d and 0.7 for a metal's p."}, "notes": ["Our DFT code projects the states on free atoms' orbitals, made orthogonal by Löwdin's method, and our own script averages over energy, so counts and shares are approximate.", "A shell's centre is the mean energy of the middle 80% of its filled states, over all its element's atoms, and its marks are the means around their 10% and 90% points. Its count includes its share of the bonds, so a formally empty shell has one too.", "What a shell has below the lowest energy that is counted, as in the 2s bands of N, O and F, is left out, so its count can be short.", "Energies are from the valence-band top, and states are counted down to −12 eV. A shell may have gaps between its marks, so its centre is a mean and needn't be a level. Weight in a distant band can pull a mark far out, and the centre too.", "The shares of the highest filled and the lowest empty state are means over any states that are degenerate with them. Those within 0.3 eV can differ, since a flatter band nearby can outweigh that state.", "The rest of the states lies in shells that aren't named, such as most elements' outer s, or in no orbital, as between the atoms. Most metals' empty p shells aren't projected on, so their neighbours' counts and shares take in part of that weight.", "The d shells of La and Ac are wide enough to take in part of the neighbours' states, so their weight in the filled states can be too high.", "The f shell of La is empty in the free atom, so its count is mixed in from other states, and its weight in the filled states depends much on the projection.", "The f shell of Ac is empty in the free atom, so its count is mixed in from other states, and its weight in the filled states depends much on the projection.", "r²SCAN puts the empty f levels of La too low, so their share of the lowest empty states can be too high.", "The values leave out spin–orbit coupling.", "The remaining notes are on the crystal's structure and ground state.", "The gap in r²SCAN is typically 20 to 30% too narrow, by our tests."], "values": {"filled_shells": {"La 5d": {"electrons_per_atom": 1.1, "centre_eV": -2.24, "lower_mark_eV": -3.2, "upper_mark_eV": -0.8}, "La 4f": {"electrons_per_atom": 0.2, "centre_eV": -1.24, "lower_mark_eV": -2.6, "upper_mark_eV": -0.4}, "Ac 6d": {"electrons_per_atom": 1.0, "centre_eV": -2.27, "lower_mark_eV": -3.2, "upper_mark_eV": -0.9}, "Ac 5f": {"electrons_per_atom": 0.4, "centre_eV": -1.57, "lower_mark_eV": -3.1, "upper_mark_eV": -0.5}, "Zr 4d": {"electrons_per_atom": 1.7, "centre_eV": -2.6, "lower_mark_eV": -3.4, "upper_mark_eV": -1.1}, "O 2p": {"electrons_per_atom": 4.9, "centre_eV": -1.62, "lower_mark_eV": -3.1, "upper_mark_eV": -0.4}}, "shares_within_0.3_eV_of_the_valence_band_top_percent": {"O 2p": 95, "La 4f": 1, "Zr 4d": 1, "La 5d": 1, "the rest": 2}, "shares_within_0.3_eV_of_the_conduction_band_bottom_percent": {"Zr 4d": 42, "La 4f": 21, "La 5d": 14, "O 2p": 11, "Ac 6d": 4, "Ac 5f": 1, "the rest": 6}, "shares_of_the_highest_filled_state_percent": {"O 2p": 97, "the rest": 3}, "shares_of_the_lowest_empty_state_percent": {"Zr 4d": 55, "O 2p": 18, "La 5d": 1, "the rest": 27}}, "structure": {"cell": {"a": 7.681, "c": 18.821}, "sites": [["La", "9d", 0.5, 0, 0.5], ["Ac", "3a", 0, 0, 0], ["Zr", "3b", 0, 0, 0.5], ["Zr", "9e", 0.5, 0, 0], ["O", "6c", 0, 0, 0.1288], ["O", "18h", 0.137, 0.863, 0.4435], ["O", "18h", 0.1364, 0.8636, 0.694]], "relaxed_in": "r²SCAN", "starting_structure": "a guess, made by putting other elements into another crystal's structure, and relaxing or resizing it with learned potentials"}, "ground_state": {"method": "r²SCAN", "program": "our DFT code", "energy_above_hull_meV_per_atom": 0, "magnetic_order": "none"}, "run_times": {"this_property": ["Our DFT code, r²SCAN single point with density of states (22 atoms, 4×4×4 k-mesh, 9×9×9 k-mesh for the density of states): 30 s on 16 vCPUs (Intel Xeon)."]}}